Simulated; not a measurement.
{"property": "nucleation of a metal on a surface: a small cluster, flat against heaped", "metal": "Pd", "atoms": 5, "substrate": "Ir(111)", "series": ["Pd clusters on Ir(111), by the number of atoms", "Clusters of 5 atoms on Ir(111), by the metal", "Clusters of 5 Pd atoms, by the substrate"], "slab": "The slab was cut from the bulk crystal, and its lowest 32 atoms are held. Its cell has 64 atoms.", "method": "Plane-wave PAW DFT, with a dipole correction, a 3×3 k-mesh and 0.15 eV of Gaussian smearing, from which the energies are extrapolated to none. r²SCAN+rVV10 (cutoff 570 eV) chose the structures. RPBE (420 eV) and PBEsol (420 eV) relaxed those again wherever they give a value, with no wider search. Each of these has its own lattice constant. In the DFT code each final energy had a search for lower electronic states with collinear spins, which doesn't try every magnetic order. There is no spin–orbit, zero-point or thermal term, and no vibrations were calculated. The free atom is in each method's lowest state, which needn't be the real atom's.", "search": "The learned potentials PET-MAD-S v1.6.0 and PET-OMat-S v1.0.0 (with D3) relaxed 200 random, grown and altered starts, and any that split or came within 4.3 Å of its periodic image was dropped. r²SCAN+rVV10 at 450 eV on a 2×2 k-mesh shifted off Γ began to relax 16 of their low structures, and went on with 5, of which 2 had the full settings. A potential also chose some of the relaxations' steps, but every structure here ends on DFT's own forces (at most 0.06 eV/Å, or 0.08 in the other relaxed methods).", "definitions": "A cluster is heaped if an atom sits on top of others, or stands over 1.2 Å above one and clearly further from the slab, so an upright one counts. Any other is called flat, and can be tilted, puckered or even three-dimensional. Either may be a saddle. One under which a bond of the slab has parted counts apart, as reacted. Reactions, alloying and defects weren't searched for. But for their difference, the energies are of the lower of flat and heaped, and a positive binding is a gain.", "known_errors": "This method missed our own marks against measurements. In r²SCAN+rVV10, dimers' binding on metals had a median error of 47% (0.09 eV; always guessing the measured median gives 34%), too strong in 6 of 14, with the right sign in 10 of 11 changes over 0.1 eV. Lone atoms' binding, nearly all on metals, had a median error of 26% (0.53 eV; always guessing the measured median gives 15%), too strong in 21 of 26, with the right sign in 48 of 62 changes over 0.1 eV. Whether the flat cluster of six is the lower gave the observed wetting in 50 of 59 pairs, and wrongly said 'wets' in 9 and 'does not wet' in 0, while guessing that metals alone are wetted gets 50. No nitride, silica or passivated face was among these. A search of twice the effort from another seed, on 25 random pairs of this sort, ended over 0.1 eV lower for 8 of 129 structures and as much higher for 1 (by at most 1.2 eV, or 11% of that one's binding against free atoms). It found 6 forms that the first hadn't, and missed 3. With a denser mesh (and a metal one layer thicker) or a wider sheet, the binding per atom of 12 clusters of four against free atoms moved by at most 0.09 eV (2%). Heaped less flat moved by at most 0.11 eV (10% of its mean size), but for one case whose new search missed the lowest heap, by 2.0 eV.", "doubts": ["Bulk Pd is magnetic in r²SCAN+rVV10 and RPBE, which the real metal isn't."], "energies_eV": {"heaped less flat, for the whole cluster (positive if flat is lower)": {"r²SCAN+rVV10": 1.22, "RPBE": 0.95, "PBEsol": 1.2}, "binding per atom, against lone adatoms": {"r²SCAN+rVV10": 0.27, "RPBE": 0.16, "PBEsol": 0.31}, "binding of the last atom, against a lone adatom": {"r²SCAN+rVV10": 0.46, "RPBE": 0.28, "PBEsol": 0.51}, "energy per atom over the bulk metal": {"r²SCAN+rVV10": 0.16, "RPBE": 0.0, "PBEsol": 0.17}, "binding per atom, against free atoms": {"r²SCAN+rVV10": 4.28, "RPBE": 3.1, "PBEsol": 4.28}, "binding against two clusters, of 3 and 2 atoms": {"r²SCAN+rVV10": 0.64, "RPBE": 0.38, "PBEsol": 0.71}}, "agreement_on_the_sign": {"heaped less flat, for the whole cluster (positive if flat is lower)": "all 3 methods agree", "binding per atom, against lone adatoms": "all 3 methods agree"}, "structures_in_r²SCAN+rVV10": {"surface_cell_ang": [[10.84, 0.0], [5.42, 9.39]], "flat": {"shape": "planar", "raised_atoms": 0, "distances_between_neighbours_ang": [2.73, 2.74, 2.74, 2.78, 2.78, 2.79, 2.79], "each_atom's_nearest_in_the_slab_ang": ["Ir 2.62, Ir 2.64, Ir 2.64", "Ir 2.68, Ir 2.69, Ir 2.69", "Ir 2.63, Ir 2.67, Ir 2.68", "Ir 2.63, Ir 2.67, Ir 2.68", "Ir 2.62, Ir 2.64, Ir 2.64"], "heights_over_the_clean_slab's_highest_atom_but_H_ang": [2.12, 2.19, 2.16, 2.16, 2.12], "largest_move_of_a_slab_atom_but_H_ang": 0.06, "bader_charge_e": -0.05, "atoms'_Hirshfeld_moments_muB": [0.0, 0.0, 0.0, 0.0, 0.0], "moment_of_the_cell_muB": 0.0, "work_function_eV": 4.53, "binding_within_the_cluster_lifted_off_and_frozen_eV": 7.87, "binding_of_that_frozen_cluster_to_the_slab_eV": 13.55, "distance_to_its_periodic_image_ang": 5.4, "atoms_from_its_middle_ang": ["Pd 0.53 2.85 -0.03", "Pd -0.85 0.49 0.04", "Pd 0.58 -1.91 0.01", "Pd 1.94 0.46 0.01", "Pd -2.20 -1.89 -0.03"], "nearest_slab_atoms_ang": ["Ir 1.91 2.08 -2.12", "Ir -0.84 -2.69 -2.12", "Ir 1.89 -2.67 -2.13", "Ir 3.26 -0.30 -2.13", "Ir -3.58 -2.65 -2.14", "Ir 0.51 4.43 -2.14", "Ir -2.24 -0.28 -2.12", "Ir -0.88 2.08 -2.12", "Ir 0.52 -0.30 -2.12"]}, "heaped": {"shape": "three-dimensional", "raised_atoms": 1, "distances_between_neighbours_ang": [2.62, 2.62, 2.63, 2.63, 2.77, 2.78, 2.9, 2.9], "each_atom's_nearest_in_the_slab_ang": ["Ir 2.57, Ir 2.67, Ir 2.70", "Ir 4.08", "Ir 2.57, Ir 2.67, Ir 2.70", "Ir 2.60, Ir 2.65, Ir 2.67", "Ir 2.60, Ir 2.65, Ir 2.67"], "heights_over_the_clean_slab's_highest_atom_but_H_ang": [2.13, 3.83, 2.13, 2.13, 2.13], "largest_move_of_a_slab_atom_but_H_ang": 0.05, "bader_charge_e": 0.04, "atoms'_Hirshfeld_moments_muB": [0.0, 0.0, 0.0, 0.0, 0.0], "moment_of_the_cell_muB": 0.0, "work_function_eV": 4.63, "binding_within_the_cluster_lifted_off_and_frozen_eV": 9.25, "binding_of_that_frozen_cluster_to_the_slab_eV": 10.95, "distance_to_its_periodic_image_ang": 7.0, "atoms_from_its_middle_ang": ["Pd -1.39 1.45 -0.34", "Pd 0.00 0.01 1.36", "Pd 1.39 1.45 -0.34", "Pd 1.39 -1.45 -0.34", "Pd -1.39 -1.45 -0.34"], "nearest_slab_atoms_ang": ["Ir -1.38 0.02 -2.48", "Ir 1.38 0.02 -2.48", "Ir -2.73 -2.34 -2.44", "Ir 2.73 -2.34 -2.44", "Ir 2.73 2.40 -2.44", "Ir -2.74 2.40 -2.44", "Ir 0.00 -2.35 -2.44", "Ir 0.00 2.41 -2.44"]}}, "lone_adatom": {"binding_against_the_free_atom_eV": {"r²SCAN+rVV10": 4.01, "RPBE": 2.94, "PBEsol": 3.97}, "in_r²SCAN+rVV10": {"each_atom's_nearest_in_the_slab_ang": ["Ir 2.60, Ir 2.60, Ir 2.60"], "heights_over_the_clean_slab's_highest_atom_but_H_ang": [2.07], "largest_move_of_a_slab_atom_but_H_ang": 0.03, "bader_charge_e": 0.06, "atoms'_Hirshfeld_moments_muB": [0.0], "moment_of_the_cell_muB": 0.0, "work_function_eV": 5.04}}, "free_atom's_unpaired_electrons": {"r²SCAN+rVV10": 0.0, "RPBE": 0.0, "PBEsol": 0.0}, "bulk_metal_cohesive_energy_eV": {"r²SCAN+rVV10": 4.44, "RPBE": 3.09, "PBEsol": 4.44}, "clean_slab_in_r²SCAN+rVV10": {"work_function_eV": 5.57}, "other_runs": "Those of the lone adatom, the clean slab and the other references are in this pair's record of two atoms, and each smaller cluster's in its own.", "run_times": ["search for a cluster's structures on the learned potential PET-MAD-S v1.6.0 (69 atoms): 276 s on 8 vCPUs (Intel Xeon).", "search for a cluster's structures on the learned potential PET-OMat-S v1.0.0 (69 atoms): 158 s on 8 vCPUs (AMD EPYC).", "r²SCAN+rVV10 points of a first look at a cluster (first steps chosen on PET-MAD-S v1.6.0, corrected to them), in the DFT code, 9 runs (69 atoms): 17 to 32 s each on one H100.", "r²SCAN+rVV10 points of a first look at a cluster (first steps chosen on PET-OMat-S v1.0.0, corrected to them), in the DFT code, 7 runs (69 atoms): 16 to 21 s each on one H100.", "r²SCAN+rVV10 points that relax a cluster, with the search for lower states (first steps chosen on PET-OMat-S v1.0.0, corrected to them), in the DFT code (69 atoms): 68 s on one H100.", "r²SCAN+rVV10 points that relax a cluster, with the search for lower states (first steps chosen on PET-MAD-S v1.6.0, corrected to them), in the DFT code (69 atoms): 67 s on one H100.", "RPBE points that relax a cluster, with the search for lower states (first steps chosen on PET-OMat-S v1.0.0, corrected to them), in the DFT code (69 atoms): 29 s on one H100.", "PBEsol points that relax a cluster, with the search for lower states (first steps chosen on PET-OMat-S v1.0.0, corrected to them), in the DFT code (69 atoms): 26 s on one H100.", "r²SCAN+rVV10 single points of a cluster lifted off its slab, with the search for lower states, in the DFT code, 2 runs (5 atoms): 12 to 13 s each on one H100.", "RPBE points that relax a cluster, with the search for lower states (first steps chosen on PET-MAD-S v1.6.0, corrected to them), in the DFT code (69 atoms): 35 s on one H100.", "PBEsol points that relax a cluster, with the search for lower states (first steps chosen on PET-MAD-S v1.6.0, corrected to them), in the DFT code (69 atoms): 28 s on one H100."]}